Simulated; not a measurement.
{"series": "The size of O on a site of P in crystals with a gap, at the charge +1", "what_changes": "the host", "about": "These values are gathered from the members' own records, and the series may have further members that aren't given here. A pair of members is compared in the methods that have both. The methods disagree on it if two put it in opposite orders, each by more than any stated margin, and it's otherwise too close to tell if one is within that margin. Signs are counted likewise. A percentage is null where the mean size is within the margin. Agreement between methods doesn't show that they're right.", "quantities": [{"quantity": "the relaxation volume with the Fermi level tied to the conduction band's edge, in Å³", "methods_and_checks": ["Plane-wave PAW DFT, from supercells' stresses, with each method on its own lattice. Against measurements, and as a share of their mean size, HSE06 missed the volumes of 12 dopants in Si, Ge, GaAs and diamond by 20% on average, the pressure shifts of 16 levels in Si, Ge, GaAs and InP by 19%, and the traceless dipoles of 6 defects in Si and diamond by 26%, with every clear sign right. Most of those levels' shifts are largely the band's own. No other host was checked, and so no oxide or nitride."], "members": [{"member": "zinc-blende GaP", "HSE06": -13.1, "DD-r²SCAN": -13.1, "r²SCAN": -13.2}, {"member": "zinc-blende InP", "HSE06": -5.5, "DD-r²SCAN": -5.8, "r²SCAN": -5.9}], "agreement": {"margin": 0.7, "all methods": {"on_each_member's_sign": {"agree": 2, "disagree": 0}, "on_each_pair's_order": {"agree": 1, "disagree": 0}}, "DD-r²SCAN against HSE06": {"on_each_member's_sign": {"agree": 2, "disagree": 0}, "on_each_pair's_order": {"agree": 1, "disagree": 0}, "mean_difference": -0.15, "mean_absolute_difference_as_percent_of_the_mean_size": 1.6, "mean_absolute_difference_in_changes_between_members_as_percent_of_their_mean_size": 3.9}, "r²SCAN against HSE06": {"on_each_member's_sign": {"agree": 2, "disagree": 0}, "on_each_pair's_order": {"agree": 1, "disagree": 0}, "mean_difference": -0.25, "mean_absolute_difference_as_percent_of_the_mean_size": 2.7, "mean_absolute_difference_in_changes_between_members_as_percent_of_their_mean_size": 3.9}}}]}